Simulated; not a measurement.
{"formula": "AuTeO4", "space_group": "C2/m", "property": "Bader charges", "method": {"name": "r²SCAN, with Bader's analysis of the density", "program": "our DFT code", "known_error": "In our tests on over 100 crystals, our DFT code's and VASP's mean charges of an element differed by 0.01 e in the median, and by about 0.3 e at most, in perchlorates, where our DFT code's match a calculation with all the electrons."}, "notes": ["Sites are numbered by element in the order of the structure's list, and are given only where an element's atoms differ by 0.05 e or more.", "A Bader charge is not an oxidation state: in a salt it's usually smaller, and in an alloy it also counts how the atoms share the space.", "Our own script averages the atoms' charges, and gives any maximum of the density on a bond between two like atoms of a non-metal or metalloid to those atoms.", "The values leave out spin–orbit coupling."], "caution": "The crystal's structure or ground state is in some doubt; see the notes after the results.", "structure": {"cell": {"a": 7.222, "b": 11.765, "c": 4.743, "beta": 130.03}, "sites": [["Au", "2a", 0, 0, 0], ["Au", "2b", 0, 0.5, 0], ["Te", "4f", 0.25, 0.25, 0.5], ["O", "4g", 0, 0.1772, 0], ["O", "4h", 0, 0.3129, 0.5], ["O", "8j", 0.2467, 0.1169, 0.7145]], "relaxed_in": "r²SCAN", "starting_structure": "a guess, made by putting other elements into another crystal's structure, and relaxing or resizing it with learned potentials"}, "values": {"mean_charges_e": {"Au": 0.97, "Te": 3.39, "O": -1.09}, "charges_of_unlike_sites_e": {"Au1": 0.6, "Au2": 1.34, "O1": -1.14, "O2": -1.19, "O3": -1.01}, "mean_basin_volumes_Å3": {"Au": 20.3, "Te": 8.9, "O": 12.0}}, "ground_state": {"method": "r²SCAN", "program": "our DFT code", "energy_above_hull_meV_per_atom": 61, "magnetic_order": "none"}, "notes_on_the_results": {"notes": ["The remaining notes are on the crystal's structure and ground state.", "The crystal's relaxation began in space group P2_1/c with 24 atoms in the primitive cell, and ended within 0.03 Å of the higher symmetry of space group C2/m.", "In our tests on compounds of Rh, Ir, Pd, Pt or Au with oxygen or a halogen, so narrow a gap in r²SCAN was typically 45 to 65% narrower than HSE06's, which may itself be too wide."]}, "run_times": {"this_property": ["Our DFT code, r²SCAN single point with Bader charges (12 atoms, 240 k-points): 25 s on 4 vCPUs (Intel Xeon)."]}}